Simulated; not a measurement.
{"material": "F-43m GaN(110) on P6₃mc BeO(11-20)", "family": "junctions of semiconductors and insulators", "design": {"substrate": "BeO", "film": "GaN F-43m", "fit": 1}, "method": "One abrupt interface between two stoichiometric slabs in vacuum, at 0 K, with the film strained to the substrate. Indices are on the axes of each space group's standard setting. Each crystal was relaxed beforehand in r²SCAN+rVV10 in VASP. The learned potential PET-MAD ranked its faces and endings, and with D3 chose the arrangement, and but for magnetic metals and some other magnets set the film's thinning and inner displacements and each slab's far face, which DFT holds as they are. r²SCAN+rVV10 in our DFT code (PAW, 480 eV, dipole correction) relaxed up to 6 Å on each side of the interface, and the same atoms of each slab alone, for up to three pairs of endings. The values are those of the pair with the highest work of separation less the cost of its two cuts, which is the potential's less what the bare slabs gain in DFT. Band edges are those of the unstrained bulk crystals in HSE06, plus any spin–orbit shift from r²SCAN in VASP, lined up by the atoms' potentials in each slab's middle, and followed to the interface along any field there.", "check_against_measurements": {"summary": "The valence offsets were compared with published measurements on 103 pairs, whatever face was measured, and the conduction offsets on 40, many of them derived from measured gaps. They were 0.91 and 0.93 eV off (root mean square). Half of the valence offsets were within 0.38 eV, but 19 missed by over 1 eV, and the worst by 3.9 eV. Sorted afterwards, those with a face that is said to be made neutral by a partly filled plane, or with a warning of a field, did no better than predicting no change, and those with a gap of over 6 eV were about 1.2 eV off. The work and the dipole are unchecked. About a fifth of the library was added after this comparison: most of its magnets, ordered alloys and semimetals, every crystal of over 24 atoms, and those with Pr, Nd or a noble gas.", "properties": {"valence offset": {"bar": "missed, with a mean error in a change of 0.92 eV, against a bar of 0.35 and 1.76 for predicting no change", "least_change_taken_as_resolved": "0.95 eV"}, "conduction offset": {"bar": "missed, with a mean error in a change of 0.70 eV, against a bar of 0.35 and 1.42 for predicting no change", "least_change_taken_as_resolved": "0.95 eV"}}}, "known_limit": "Our DFT code often warns that a k-mesh, which is shifted off Γ, lacks the crystal's symmetry. For 107 bulk crystals with that warning, the HSE06 gaps were within 0.1 eV of VASP's. Its effect on the slabs is untested.", "warnings": ["Nothing tests how far the two crystals would react in time, or whether this interface could be grown. Other faces, endings or oxygen contents can give very different values."], "caution": "Some of these results are doubtful; see the notes after them.", "substrate": {"formula": "BeO", "space_group": "P6_3mc", "lattice_lengths_A": [2.689, 2.689, 4.366], "face": "(11-20)", "cells_in_the_ending": 1, "outer_planes_before_relaxing": "Be₂O₂, Be₂O₂ at 1.3 Å, Be₂O₂ at 2.7 Å", "on_the_relaxed_bare_face": "each element's outermost atom lies at a depth of 0.0 Å for O and 0.2 Å for Be", "hse06_gap_eV": 9.59, "r2scan_rvv10_gap_without_spin_orbit_coupling_eV": 8.51, "spin_orbit_coupling_included": false, "bare_ionisation_energy_eV": 8.56, "bare_electron_affinity_eV": -1.03}, "film": {"formula": "GaN", "space_group": "F-43m", "lattice_lengths_A": [4.497, 4.497, 4.497], "face": "(110)", "cells_in_the_ending": 1, "outer_planes_before_relaxing": "GaN, GaN at 1.6 Å", "on_the_relaxed_bare_face": "each element's outermost atom lies at a depth of 0.0 Å for N and 0.2 Å for Ga", "note": "The lattice lengths are the unstrained crystal's, and the bare levels the strained film's.", "hse06_gap_eV": 3.0, "r2scan_rvv10_gap_without_spin_orbit_coupling_eV": 2.14, "spin_orbit_coupling_included": true, "bare_ionisation_energy_eV": 6.63, "bare_electron_affinity_eV": 3.62}, "fit": "3 cells of GaN(110) on 2 of BeO(11-20), with [001] along [0001], in 40.7 Å² and 168 atoms; the film is strained by −2.4% and −2.9% in the plane and +1.7% along its normal", "values": {"valence_offset_eV": 1.95, "conduction_offset_eV": -4.64, "work_of_separation_J_per_m2": 0.75, "shortest_distance_across_A": 1.61, "interface_dipole_eV": 0.02, "alignment": "straddling (type I), with the lower conduction edge in GaN and the higher valence edge in GaN"}, "standard_errors": {}, "definitions": {"valence_offset_eV": "The film's valence edge less the substrate's.", "conduction_offset_eV": "The film's conduction edge less the substrate's.", "work_of_separation_J_per_m2": "The energy to part the interface into two relaxed slabs, with the film still strained.", "shortest_distance_across_A": "The shortest distance between an atom of the substrate and one of the film.", "interface_dipole_eV": "How far joining raises the film's levels against the substrate's, from where a common vacuum level puts them."}, "search": ["the learned potential PET-MAD, with D3's dispersion, relaxed 32 placings, and has a work of separation of 0.77 J/m² for this one", "BeO ends, before relaxing and in one cell of its face, in Be₂O₂, Be₂O₂ at 1.3 Å, Be₂O₂ at 2.7 Å", "GaN ends, before relaxing and in one cell of its face, in GaN, GaN at 1.6 Å"], "other_endings": [], "bonding": "shortest distance across 1.61 Å (N–Be, the film's atom first); contacts within 1.17 times their covalent radii and 0.7 Å of both atoms' shortest: N–Be 4.9 per nm² at 1.61–1.90 Å, Ga–O 2.5 per nm² at 1.94 Å", "structure": {"cell_A": [[4.366, 0.0, 0.0], [0.0, 9.314, 0.0], [0.0, 0.0, 48.0]], "symbols": "Be Be O O Be Be O O Be Be O O Be Be O O Be Be O O Be Be O O Be Be O O Be Be O O Be Be O O Be Be O O Be Be O O Be Be O O Be Be O O Be Be O O Be Be O O Be Be O O Be Be O O Be Be O O Be Be O O Be Be O O Be Be O O Be Be O O Be Be O O Be Be O O Ga N Ga N Ga N Ga N Ga N Ga N Ga N Ga N Ga N Ga N Ga N Ga N Ga N Ga N Ga N Ga N Ga N Ga N Ga N Ga N Ga N Ga N Ga N Ga N Ga N Ga N Ga N Ga N Ga N Ga N Ga N Ga N Ga N Ga N Ga N Ga N", "substrate_atoms": 96, "positions_from_the_learned_potential_A": [[4.26, 0.61, 6.8], [2.07, 4.05, 6.8], [2.76, 0.76, 6.62], [0.57, 3.9, 6.62], [0.0, 3.09, 7.89], [2.19, 1.57, 7.89], [2.72, 3.11, 7.92], [0.54, 1.55, 7.92], [4.36, 0.77, 9.29], [2.18, 3.89, 9.29], [2.72, 0.78, 9.28], [0.53, 3.88, 9.28], [4.37, 3.1, 10.61], [2.18, 1.55, 10.61], [2.72, 3.1, 10.61], [0.53, 1.55, 10.61], [4.37, 0.78, 11.96], [2.18, 3.88, 11.96], [2.72, 0.78, 11.96], [0.53, 3.88, 11.96], [4.37, 3.1, 13.3], [2.18, 1.55, 13.3], [2.72, 3.1, 13.3], [0.53, 1.55, 13.3], [4.37, 0.78, 14.65], [2.18, 3.88, 14.65], [2.72, 0.78, 14.65], [0.53, 3.88, 14.65], [4.37, 3.1, 15.99], [2.18, 1.55, 15.99], [2.72, 3.1, 15.99], [0.53, 1.55, 15.99], [4.36, 0.77, 17.32], [2.18, 3.88, 17.3], [2.71, 0.78, 17.33], [0.54, 3.88, 17.32], [0.02, 3.11, 18.71], [2.14, 1.56, 18.64], [2.73, 3.11, 18.68], [0.51, 1.54, 18.65], [4.29, 0.74, 19.99], [2.1, 4.05, 19.76], [2.65, 0.82, 20.02], [0.61, 3.91, 19.95], [3.97, 1.97, 22.39], [1.9, 1.66, 21.14], [2.56, 2.54, 22.2], [0.44, 1.42, 21.27], [4.26, 5.27, 6.8], [2.07, 8.71, 6.8], [2.76, 5.41, 6.62], [0.57, 8.56, 6.62], [0.0, 7.75, 7.89], [2.19, 6.23, 7.89], [2.72, 7.77, 7.92], [0.54, 6.21, 7.92], [4.36, 5.43, 9.29], [2.18, 8.54, 9.29], [2.72, 5.44, 9.28], [0.53, 8.53, 9.28], [4.37, 7.76, 10.61], [2.18, 6.21, 10.61], [2.72, 7.76, 10.61], [0.53, 6.21, 10.61], [4.37, 5.43, 11.96], [2.18, 8.54, 11.96], [2.72, 5.43, 11.96], [0.53, 8.54, 11.96], [4.37, 7.76, 13.3], [2.18, 6.21, 13.3], [2.72, 7.76, 13.3], [0.53, 6.21, 13.3], [4.37, 5.43, 14.65], [2.18, 8.54, 14.65], [2.72, 5.43, 14.65], [0.53, 8.54, 14.65], [4.37, 7.76, 15.99], [2.18, 6.21, 15.99], [2.72, 7.76, 15.99], [0.53, 6.21, 15.99], [0.02, 5.43, 17.34], [2.17, 8.54, 17.33], [2.73, 5.43, 17.33], [0.53, 8.54, 17.34], [4.36, 7.76, 18.71], [2.19, 6.26, 18.61], [2.71, 7.78, 18.68], [0.56, 6.22, 18.68], [0.06, 5.38, 20.09], [2.14, 8.57, 20.07], [2.78, 5.43, 20.01], [0.51, 8.52, 20.07], [4.3, 7.71, 21.51], [2.13, 6.43, 21.0], [2.74, 7.77, 21.35], [0.66, 6.25, 21.35], [3.39, 4.72, 41.14], [2.46, 6.27, 41.38], [1.4, 3.17, 39.76], [0.3, 4.72, 39.71], [3.59, 4.72, 38.08], [2.47, 3.17, 38.11], [1.41, 3.17, 36.49], [0.29, 4.72, 36.49], [3.6, 4.72, 34.87], [2.48, 3.17, 34.87], [1.41, 6.28, 33.26], [0.29, 4.72, 33.26], [3.6, 4.72, 31.64], [2.48, 6.28, 31.64], [1.41, 3.17, 30.02], [0.29, 4.72, 30.02], [3.59, 4.74, 28.41], [2.48, 3.18, 28.43], [1.4, 3.19, 26.84], [0.28, 4.74, 26.81], [3.62, 4.7, 25.15], [2.5, 3.17, 25.28], [1.49, 3.17, 23.66], [0.3, 4.59, 23.6], [3.39, 7.83, 41.14], [2.46, 0.06, 41.38], [1.4, 6.27, 39.76], [0.3, 7.83, 39.71], [3.59, 7.83, 38.08], [2.47, 6.28, 38.11], [1.41, 6.28, 36.49], [0.29, 7.83, 36.49], [3.6, 7.83, 34.87], [2.48, 6.28, 34.87], [1.41, 0.07, 33.26], [0.29, 7.83, 33.26], [3.6, 7.83, 31.64], [2.48, 0.07, 31.64], [1.41, 6.28, 30.02], [0.29, 7.83, 30.02], [3.61, 7.81, 28.38], [2.46, 6.28, 28.38], [1.42, 6.27, 26.73], [0.27, 7.82, 26.72], [3.57, 7.8, 25.06], [2.45, 6.26, 25.05], [1.13, 6.2, 23.52], [0.29, 7.88, 23.38], [3.39, 1.62, 41.14], [2.46, 3.17, 41.38], [1.4, 0.06, 39.76], [0.3, 1.62, 39.71], [3.59, 1.62, 38.08], [2.47, 0.07, 38.11], [1.41, 0.07, 36.49], [0.29, 1.62, 36.49], [3.6, 1.62, 34.87], [2.48, 0.07, 34.87], [1.41, 3.17, 33.26], [0.29, 1.62, 33.26], [3.6, 1.62, 31.64], [2.48, 3.17, 31.64], [1.41, 0.07, 30.02], [0.29, 1.62, 30.02], [3.58, 1.62, 28.44], [2.48, 0.05, 28.42], [1.41, 0.04, 26.84], [0.31, 1.6, 26.88], [3.59, 1.64, 25.32], [2.5, 0.06, 25.21], [1.24, 0.07, 23.81], [0.32, 1.66, 23.79]], "relaxed_positions_A": [[4.26, 0.61, 6.8], [2.07, 4.05, 6.8], [2.76, 0.76, 6.62], [0.57, 3.9, 6.62], [0.0, 3.09, 7.89], [2.19, 1.57, 7.89], [2.72, 3.11, 7.92], [0.54, 1.55, 7.92], [4.36, 0.77, 9.29], [2.18, 3.89, 9.29], [2.72, 0.78, 9.28], [0.53, 3.88, 9.28], [4.37, 3.1, 10.61], [2.18, 1.55, 10.61], [2.72, 3.1, 10.61], [0.53, 1.55, 10.61], [4.37, 0.78, 11.96], [2.18, 3.88, 11.96], [2.72, 0.78, 11.96], [0.53, 3.88, 11.96], [4.37, 3.1, 13.3], [2.18, 1.55, 13.3], [2.72, 3.1, 13.3], [0.53, 1.55, 13.3], [4.37, 0.78, 14.65], [2.18, 3.88, 14.65], [2.72, 0.78, 14.65], [0.53, 3.88, 14.65], [4.37, 3.1, 15.99], [2.18, 1.55, 15.99], [2.72, 3.1, 15.99], [0.53, 1.55, 15.99], [4.36, 0.77, 17.33], [2.18, 3.88, 17.31], [2.71, 0.78, 17.33], [0.54, 3.88, 17.32], [0.02, 3.11, 18.72], [2.15, 1.55, 18.65], [2.72, 3.11, 18.69], [0.51, 1.54, 18.66], [4.3, 0.74, 20.01], [2.09, 4.04, 19.79], [2.65, 0.82, 20.03], [0.6, 3.92, 19.96], [3.99, 1.99, 22.42], [1.91, 1.65, 21.17], [2.58, 2.55, 22.21], [0.45, 1.41, 21.3], [4.26, 5.27, 6.8], [2.07, 8.71, 6.8], [2.76, 5.41, 6.62], [0.57, 8.56, 6.62], [0.0, 7.75, 7.89], [2.19, 6.23, 7.89], [2.72, 7.77, 7.92], [0.54, 6.21, 7.92], [4.36, 5.43, 9.29], [2.18, 8.54, 9.29], [2.72, 5.44, 9.28], [0.53, 8.53, 9.28], [4.37, 7.76, 10.61], [2.18, 6.21, 10.61], [2.72, 7.76, 10.61], [0.53, 6.21, 10.61], [4.37, 5.43, 11.96], [2.18, 8.54, 11.96], [2.72, 5.43, 11.96], [0.53, 8.54, 11.96], [4.37, 7.76, 13.3], [2.18, 6.21, 13.3], [2.72, 7.76, 13.3], [0.53, 6.21, 13.3], [4.37, 5.43, 14.65], [2.18, 8.54, 14.65], [2.72, 5.43, 14.65], [0.53, 8.54, 14.65], [4.37, 7.76, 15.99], [2.18, 6.21, 15.99], [2.72, 7.76, 15.99], [0.53, 6.21, 15.99], [0.02, 5.43, 17.35], [2.17, 8.54, 17.34], [2.72, 5.43, 17.33], [0.53, 8.54, 17.34], [4.37, 7.76, 18.72], [2.19, 6.25, 18.62], [2.71, 7.78, 18.69], [0.55, 6.22, 18.68], [0.05, 5.39, 20.11], [2.14, 8.57, 20.08], [2.77, 5.44, 20.03], [0.51, 8.52, 20.08], [4.29, 7.7, 21.56], [2.12, 6.43, 21.04], [2.73, 7.77, 21.37], [0.65, 6.25, 21.35], [3.41, 4.72, 41.19], [2.48, 6.27, 41.43], [1.42, 3.17, 39.81], [0.32, 4.72, 39.76], [3.6, 4.72, 38.13], [2.48, 3.17, 38.16], [1.43, 3.17, 36.54], [0.31, 4.72, 36.54], [3.61, 4.72, 34.92], [2.49, 3.17, 34.92], [1.43, 6.27, 33.31], [0.31, 4.72, 33.3], [3.61, 4.72, 31.69], [2.49, 6.27, 31.69], [1.43, 3.17, 30.07], [0.31, 4.72, 30.07], [3.61, 4.73, 28.46], [2.5, 3.18, 28.48], [1.42, 3.19, 26.89], [0.31, 4.74, 26.85], [3.64, 4.71, 25.19], [2.52, 3.18, 25.32], [1.51, 3.17, 23.71], [0.32, 4.6, 23.62], [3.41, 7.82, 41.19], [2.48, 0.06, 41.43], [1.42, 6.27, 39.81], [0.32, 7.82, 39.76], [3.6, 7.83, 38.13], [2.48, 6.27, 38.16], [1.43, 6.27, 36.54], [0.31, 7.83, 36.54], [3.61, 7.83, 34.92], [2.49, 6.27, 34.92], [1.43, 0.06, 33.31], [0.31, 7.83, 33.3], [3.61, 7.83, 31.69], [2.49, 0.06, 31.69], [1.43, 6.27, 30.07], [0.31, 7.83, 30.07], [3.63, 7.81, 28.43], [2.48, 6.28, 28.43], [1.45, 6.27, 26.78], [0.3, 7.82, 26.77], [3.59, 7.81, 25.1], [2.48, 6.27, 25.1], [1.16, 6.22, 23.59], [0.3, 7.89, 23.41], [3.41, 1.61, 41.19], [2.48, 3.17, 41.43], [1.42, 0.06, 39.81], [0.32, 1.61, 39.76], [3.6, 1.62, 38.13], [2.48, 0.06, 38.16], [1.43, 0.06, 36.54], [0.31, 1.62, 36.54], [3.61, 1.62, 34.92], [2.49, 0.06, 34.92], [1.43, 3.17, 33.31], [0.31, 1.62, 33.3], [3.61, 1.62, 31.69], [2.49, 3.17, 31.69], [1.43, 0.06, 30.07], [0.31, 1.62, 30.07], [3.6, 1.62, 28.49], [2.5, 0.05, 28.46], [1.43, 0.04, 26.87], [0.33, 1.61, 26.92], [3.61, 1.64, 25.35], [2.51, 0.07, 25.24], [1.26, 0.08, 23.83], [0.33, 1.67, 23.82]], "largest_force_eV_per_A": 0.025}, "notes_on_the_results": {"warnings": ["The joined cell has rearranged, moving an atom of Be in BeO by 1.6 Å, and another search could end elsewhere."]}, "run_times": ["structure search with the learned potential PET-MAD and D3 (168 atoms): 922 s on 16 vCPUs (AMD EPYC).", "r²SCAN+rVV10 potentials and edges of a bulk crystal in our DFT code, 2 runs (2 to 4 atoms): 3 to 6 s each on 16 vCPUs (AMD EPYC).", "HSE06 band edges of a bulk crystal in our DFT code, 2 runs (2 to 4 atoms): 4 s each on 16 vCPUs (AMD EPYC).", "r²SCAN+rVV10 relaxation of a slab in our DFT code, 3 runs (72 to 168 atoms): 35 to 289 s each on 16 vCPUs (AMD EPYC).", "r²SCAN+rVV10 single point of a slab in our DFT code, 3 runs (72 to 168 atoms): 25 to 85 s each on 16 vCPUs (AMD EPYC, Intel Xeon)."]}